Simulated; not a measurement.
{"material": "P3₂21 SiO₂(01-11) on Fm-3m PbS(110)", "family": "junctions of semiconductors and insulators", "design": {"substrate": "PbS", "film": "SiO2", "fit": 1}, "method": "One abrupt interface between two stoichiometric slabs in vacuum, at 0 K, with the film strained to the substrate. Indices are on the axes of each space group's standard setting. Each crystal was relaxed beforehand in r²SCAN+rVV10 in VASP. The learned potential PET-MAD ranked its faces and endings, and with D3 chose the arrangement, and but for magnetic metals and some other magnets set the film's thinning and inner displacements and each slab's far face, which DFT holds as they are. r²SCAN+rVV10 in our DFT code (PAW, 480 eV, dipole correction) relaxed up to 6 Å on each side of the interface, and the same atoms of each slab alone, for up to three pairs of endings. The values are those of the pair with the highest work of separation less the cost of its two cuts, which is the potential's less what the bare slabs gain in DFT. That pair's bare film is then compared, by its shape, with a table, made once beforehand, of the substrates that this library's calculations relaxed for the same cut of its face. Here the most like of them lies clearly above the lowest in a cell that tiles this one, of those with no more paired anions. So the film is also started from that lowest slab, strained to fit, and relaxed and run in the same way as the search's. It ends 0.34 J/m² lower, so the work of separation, the film's bare levels and the dipole are that film's. The field that carries the film's band edges to the interface in the joined cell is still fitted with the search's own film. Band edges are those of the unstrained bulk crystals in HSE06, plus any spin–orbit shift, lined up by the atoms' potentials in each slab's middle, and followed to the interface along any field there. The spin–orbit shifts of PbS are HSE06's own, on that build. They're how far the whole zone's edges move, against the mean potential, when the coupling is turned on.", "check_against_measurements": {"summary": "The valence offsets were compared with published measurements on 103 pairs, whatever face was measured, and the conduction offsets on 40, many of them derived from measured gaps. They were 0.91 and 0.93 eV off (root mean square). Half of the valence offsets were within 0.38 eV, but 19 missed by over 1 eV, and the worst by 3.9 eV. Sorted afterwards, those with a face that is said to be made neutral by a partly filled plane, or with a warning of a field, did no better than predicting no change, and those with a gap of over 6 eV were about 1.2 eV off. The work and the dipole are unchecked. About a fifth of the library was added after this comparison: most of its magnets, ordered alloys and semimetals, every crystal of over 24 atoms, and those with Pr, Nd or a noble gas.", "properties": {"valence offset": {"bar": "missed, with a mean error in a change of 0.92 eV, against a bar of 0.35 and 1.76 for predicting no change", "least_change_taken_as_resolved": "0.95 eV"}, "conduction offset": {"bar": "missed, with a mean error in a change of 0.70 eV, against a bar of 0.35 and 1.42 for predicting no change", "least_change_taken_as_resolved": "0.95 eV"}}}, "known_limit": "Our DFT code often warns that a k-mesh, which is shifted off Γ, lacks the crystal's symmetry. For 107 bulk crystals with that warning, the HSE06 gaps were within 0.1 eV of VASP's. Its effect on the slabs is untested.", "warnings": ["Nothing tests how far the two crystals would react in time, or whether this interface could be grown. Other faces, endings or oxygen contents can give very different values."], "caution": "Some of these results are doubtful; see the notes after them.", "substrate": {"formula": "PbS", "space_group": "Fm-3m", "lattice_lengths_A": [5.944, 5.944, 5.944], "face": "(110)", "cells_in_the_ending": 1, "outer_planes_before_relaxing": "PbS, PbS at 2.1 Å", "on_the_relaxed_bare_face": "each element's outermost atom lies at a depth of 0.0 Å for Pb and 0.1 Å for S", "hse06_gap_eV": 0.3, "r2scan_rvv10_gap_without_spin_orbit_coupling_eV": 0.59, "spin_orbit_coupling_included": true, "bare_ionisation_energy_eV": 4.57, "bare_electron_affinity_eV": 4.27}, "film": {"formula": "SiO2", "space_group": "P3_221", "lattice_lengths_A": [4.874, 4.874, 5.383], "face": "(01-11)", "cells_in_the_ending": 1, "outer_planes_before_relaxing": "O, SiO at 0.9 Å, SiO₂ at 1.3 Å, SiO at 1.7 Å", "on_the_relaxed_bare_face": "each element's outermost atom lies at a depth of 0.0 Å for O and 0.9 Å for Si", "note": "The lattice lengths are the unstrained crystal's, and the bare levels the strained film's.", "hse06_gap_eV": 7.86, "r2scan_rvv10_gap_without_spin_orbit_coupling_eV": 6.59, "spin_orbit_coupling_included": false, "bare_ionisation_energy_eV": 9.22, "bare_electron_affinity_eV": 1.35}, "fit": "3 cells of SiO₂(01-11) on 4 of PbS(110), with [11-2-3] along [1-1-2], in 99.9 Å² and 250 atoms; the film is strained by +0.3% and −0.4% in the plane and +0.1% along its normal", "values": {"valence_offset_eV": null, "conduction_offset_eV": null, "work_of_separation_J_per_m2": null, "shortest_distance_across_A": 2.11, "interface_dipole_eV": null, "alignment": null}, "standard_errors": {"valence_offset_eV": null, "conduction_offset_eV": null, "interface_dipole_eV": null}, "definitions": {"valence_offset_eV": "The film's valence edge less the substrate's.", "conduction_offset_eV": "The film's conduction edge less the substrate's.", "work_of_separation_J_per_m2": "The energy to part the interface into two relaxed slabs, with the film still strained.", "shortest_distance_across_A": "The shortest distance between an atom of the substrate and one of the film.", "interface_dipole_eV": "How far joining raises the film's levels against the substrate's, from where a common vacuum level puts them.", "standard_errors": "Rough allowances for tied endings, a field in a slab, charge in r²SCAN's bands or a semimetal's gap on the k-mesh. They aren't statistical, and leave out the method's own error."}, "search": ["PbS ends, before relaxing and in one cell of its face, in PbS, PbS at 2.1 Å", "SiO₂ ends, before relaxing and in one cell of its face, in O, SiO at 0.9 Å, SiO₂ at 1.3 Å, SiO at 1.7 Å", "SiO₂ is chiral, and the search may have laid it in either hand"], "other_endings": [], "bonding": "shortest distance across 2.11 Å (Si–S, the film's atom first); contacts within 1.17 times their covalent radii and 0.7 Å of both atoms' shortest: Si–S 2.0 per nm² at 2.11–2.12 Å, O–Pb 3.0 per nm² at 2.13–2.22 Å, Si–Pb 1.0 per nm² at 2.91 Å", "structure": {"cell_A": [[4.203, 5.944, 0.0], [-12.61, 5.944, 0.0], [0.0, 0.0, 56.0]], "symbols": "Pb S Pb S Pb S Pb S Pb S Pb S Pb S Pb S Pb S Pb S Pb S Pb S Pb S Pb S Pb S Pb S Pb S Pb S Pb S Pb S Pb S Pb S Pb S Pb S Pb S Pb S Pb S Pb S Pb S Pb S Pb S Pb S Pb S Pb S Pb S Pb S Pb S Pb S Pb S Pb S Pb S Pb S Pb S Pb S O Si O O Si O O Si O O Si O O Si O O Si O O Si O O Si O O Si O O Si O O Si O O Si O O Si O O Si O O Si O O Si O O Si O O Si O O Si O O Si O O Si O O Si O O Si O O Si O O Si O O Si O O Si O O Si O O Si O O Si O O Si O O Si O O Si O O Si O O Si O O Si O O Si O O Si O O Si O O Si O O Si O O Si O O Si O O Si O O Si O O Si O O Si O O Si O O Si O O Si O O Si O O Si O O Si O O Si O", "substrate_atoms": 88, "positions_from_the_learned_potential_A": [[-8.41, 6.17, 6.9], [-8.41, 8.83, 6.98], [-6.31, 8.96, 8.82], [-6.3, 5.98, 8.75], [-8.41, 6.03, 11.12], [-8.4, 8.81, 11.15], [-6.3, 8.92, 13.14], [-6.3, 5.94, 13.14], [-8.41, 5.94, 15.25], [-8.41, 8.92, 15.25], [-6.3, 8.92, 17.35], [-6.3, 5.94, 17.35], [-8.41, 5.94, 19.45], [-8.41, 8.92, 19.45], [-6.3, 8.92, 21.55], [-6.3, 5.94, 21.55], [-8.24, 5.96, 23.67], [-8.23, 8.95, 23.66], [-6.58, 8.92, 26.06], [-6.28, 5.9, 25.63], [-8.38, 6.25, 28.24], [-8.76, 8.97, 27.73], [-4.2, 6.17, 6.9], [-4.21, 8.83, 6.98], [-6.31, 3.02, 8.82], [-2.1, 5.98, 8.75], [-4.2, 6.03, 11.12], [-4.2, 8.81, 11.15], [-6.3, 2.97, 13.14], [-2.1, 5.94, 13.14], [-4.2, 5.94, 15.25], [-4.2, 8.92, 15.25], [-6.3, 2.97, 17.35], [-2.1, 5.94, 17.35], [-4.2, 5.94, 19.45], [-4.2, 8.92, 19.45], [-6.3, 2.97, 21.55], [-2.1, 5.94, 21.55], [-4.15, 6.01, 23.79], [-4.07, 8.97, 23.78], [-6.2, 3.13, 25.55], [-2.03, 5.84, 25.58], [-3.41, 7.2, 28.22], [-5.88, 7.84, 28.89], [0.0, 0.22, 6.9], [-0.0, 2.88, 6.98], [2.1, 3.02, 8.82], [-10.51, 5.98, 8.75], [-0.0, 0.08, 11.12], [0.0, 2.87, 11.15], [2.1, 2.97, 13.14], [-10.51, 5.94, 13.14], [0.0, 0.0, 15.25], [0.0, 2.97, 15.25], [-10.51, 8.92, 17.35], [-10.51, 5.94, 17.35], [0.0, 0.0, 19.45], [0.0, 2.97, 19.45], [2.1, 2.97, 21.55], [-10.51, 5.94, 21.55], [4.15, 5.92, 23.76], [-0.22, 2.94, 23.61], [2.04, 2.95, 25.74], [-10.74, 5.83, 26.28], [4.05, 5.92, 27.97], [-0.03, 2.76, 27.48], [0.0, 6.17, 6.9], [-4.21, 2.88, 6.98], [-2.1, 3.02, 8.82], [2.1, 5.98, 8.75], [-0.0, 6.03, 11.12], [-4.2, 2.87, 11.15], [-2.1, 2.97, 13.14], [2.1, 5.94, 13.14], [0.0, 5.94, 15.25], [-4.2, 2.97, 15.25], [-2.1, 2.97, 17.35], [2.1, 5.94, 17.35], [0.0, 5.94, 19.45], [-4.2, 2.97, 19.45], [-2.1, 2.97, 21.55], [2.1, 5.94, 21.55], [-0.09, 5.91, 23.7], [-4.32, 2.97, 23.58], [-2.1, 3.01, 25.79], [2.2, 5.85, 26.0], [-0.28, 5.24, 28.5], [-3.04, 4.53, 28.79], [-10.81, 7.77, 49.1], [1.84, 5.13, 47.13], [-7.24, 11.14, 48.29], [2.16, 6.52, 47.83], [-10.88, 6.73, 47.98], [-9.56, 10.1, 47.29], [0.42, 4.47, 47.2], [-7.94, 10.04, 47.41], [0.83, 1.18, 46.63], [-7.46, 10.12, 45.85], [-11.46, 7.36, 45.09], [1.87, 5.57, 45.18], [1.63, 2.95, 44.81], [-1.71, 1.17, 44.66], [-10.29, 6.45, 44.46], [-0.17, 0.99, 44.23], [1.08, 4.34, 44.24], [-8.11, 9.67, 43.4], [1.37, 4.49, 42.66], [-7.91, 9.85, 41.81], [1.18, 2.08, 41.66], [-7.43, 11.36, 41.49], [1.7, 3.58, 41.37], [-1.18, 0.91, 41.25], [-9.32, 9.51, 41.09], [0.4, 0.87, 40.93], [0.97, 4.2, 40.08], [0.64, 1.0, 39.34], [1.16, 4.38, 38.48], [-7.96, 10.48, 38.33], [1.64, 5.88, 38.17], [-11.64, 6.04, 38.05], [2.29, 3.37, 37.93], [-0.24, 4.04, 37.76], [-8.74, 9.27, 37.61], [0.23, 0.71, 36.75], [-8.5, 9.4, 36.02], [0.46, 0.91, 35.18], [1.15, 5.04, 34.96], [0.97, 2.42, 34.95], [1.67, 6.55, 34.71], [-11.04, 5.85, 34.59], [-0.93, 0.62, 34.42], [0.37, 3.78, 34.33], [-8.87, 9.23, 33.41], [0.59, 3.76, 32.75], [-8.71, 9.36, 31.82], [0.45, 1.63, 31.18], [-8.2, 10.89, 31.44], [0.9, 3.22, 31.27], [2.23, 6.42, 31.1], [-10.09, 9.12, 31.06], [-0.4, 0.35, 30.86], [0.15, 4.12, 30.24], [-1.01, 5.79, 49.1], [-5.17, 3.15, 47.13], [-1.64, 3.22, 48.29], [-4.84, 4.54, 47.83], [-1.07, 4.74, 47.98], [-3.95, 2.17, 47.29], [-2.38, 8.44, 47.2], [-2.34, 2.11, 47.41], [-1.97, 5.14, 46.63], [-1.86, 2.2, 45.85], [-1.65, 5.38, 45.09], [-5.14, 3.59, 45.18], [-1.18, 6.91, 44.81], [-4.51, 5.13, 44.66], [-0.48, 4.47, 44.46], [-2.97, 4.96, 44.23], [-1.72, 8.3, 44.24], [-2.5, 1.75, 43.4], [-1.43, 8.45, 42.66], [-2.31, 1.92, 41.81], [-1.62, 6.04, 41.66], [-1.83, 3.43, 41.49], [-1.1, 7.55, 41.37], [-3.98, 4.88, 41.25], [0.49, 7.53, 41.09], [-2.4, 4.83, 40.93], [-1.83, 8.16, 40.08], [-2.17, 4.96, 39.34], [-1.64, 8.34, 38.48], [-2.35, 2.55, 38.33], [-5.36, 3.9, 38.17], [-1.83, 4.06, 38.05], [-0.51, 7.33, 37.93], [-3.04, 8.0, 37.76], [1.07, 7.28, 37.61], [-2.57, 4.67, 36.75], [-2.9, 1.47, 36.02], [-2.36, 4.85, 35.16], [-5.84, 3.0, 35.08], [-1.88, 6.35, 34.83], [-5.36, 4.5, 34.75], [-1.22, 3.84, 34.64], [-3.77, 4.52, 34.43], [-2.44, 7.77, 34.31], [1.0, 7.17, 33.37], [-2.16, 7.94, 32.74], [-3.11, 1.47, 31.78], [-2.39, 5.58, 31.63], [-2.62, 2.97, 31.44], [-1.92, 7.12, 31.37], [-4.78, 4.42, 31.28], [-0.3, 7.06, 31.08], [-3.21, 4.39, 30.92], [-2.63, 7.79, 30.13], [-8.01, 3.81, 49.1], [-7.97, 7.12, 47.13], [-4.44, 7.18, 48.29], [-7.65, 8.5, 47.83], [-3.87, 8.71, 47.98], [-6.76, 6.13, 47.29], [-9.39, 6.45, 47.2], [-5.14, 6.07, 47.41], [-4.77, 9.11, 46.63], [-4.66, 6.16, 45.85], [-4.45, 9.34, 45.09], [-7.94, 7.56, 45.18], [-8.18, 4.93, 44.81], [-7.31, 9.09, 44.66], [-3.29, 8.43, 44.46], [-5.78, 8.92, 44.23], [-8.73, 6.32, 44.24], [-5.31, 5.71, 43.4], [-8.44, 6.47, 42.66], [-5.11, 5.88, 41.81], [-4.42, 10.01, 41.66], [-4.63, 7.39, 41.49], [-8.1, 5.57, 41.37], [-6.79, 8.84, 41.25], [-6.51, 5.55, 41.09], [-5.2, 8.79, 40.93], [-8.84, 6.18, 40.08], [-4.97, 8.92, 39.34], [-8.65, 6.36, 38.48], [-5.16, 6.52, 38.33], [-8.17, 7.87, 38.17], [-4.63, 8.02, 38.05], [-7.52, 5.35, 37.93], [-10.05, 6.02, 37.76], [-5.93, 5.3, 37.61], [-5.37, 8.64, 36.75], [-5.7, 5.43, 36.02], [-5.16, 8.84, 35.16], [-8.68, 7.03, 34.91], [-8.88, 4.41, 34.84], [-8.15, 8.54, 34.7], [-4.02, 7.83, 34.62], [-6.56, 8.53, 34.43], [-9.46, 5.79, 34.24], [-6.15, 5.06, 33.46], [-9.29, 5.89, 32.65], [-5.94, 5.36, 31.89], [-5.18, 9.5, 31.48], [-5.45, 6.9, 31.74], [-8.95, 5.11, 31.27], [-7.58, 8.36, 31.27], [-7.31, 5.13, 31.07], [-5.99, 8.21, 30.97], [-9.64, 5.79, 30.0]], "relaxed_positions_A": [[-8.41, 6.17, 6.9], [-8.41, 8.83, 6.98], [-6.31, 8.96, 8.82], [-6.3, 5.98, 8.75], [-8.41, 6.03, 11.12], [-8.4, 8.81, 11.15], [-6.3, 8.92, 13.14], [-6.3, 5.94, 13.14], [-8.41, 5.94, 15.25], [-8.41, 8.92, 15.25], [-6.3, 8.92, 17.35], [-6.3, 5.94, 17.35], [-8.41, 5.94, 19.45], [-8.41, 8.92, 19.45], [-6.3, 8.92, 21.55], [-6.3, 5.94, 21.55], [-8.24, 5.97, 23.65], [-8.22, 8.94, 23.67], [-6.56, 8.92, 26.01], [-6.27, 5.9, 25.65], [-8.39, 6.26, 28.2], [-8.76, 8.97, 27.73], [-4.2, 6.17, 6.9], [-4.21, 8.83, 6.98], [-6.31, 3.02, 8.82], [-2.1, 5.98, 8.75], [-4.2, 6.03, 11.12], [-4.2, 8.81, 11.15], [-6.3, 2.97, 13.14], [-2.1, 5.94, 13.14], [-4.2, 5.94, 15.25], [-4.2, 8.92, 15.25], [-6.3, 2.97, 17.35], [-2.1, 5.94, 17.35], [-4.2, 5.94, 19.45], [-4.2, 8.92, 19.45], [-6.3, 2.97, 21.55], [-2.1, 5.94, 21.55], [-4.15, 6.01, 23.77], [-4.07, 8.95, 23.8], [-6.2, 3.13, 25.56], [-2.02, 5.83, 25.6], [-3.42, 7.16, 28.17], [-5.88, 7.83, 28.89], [0.0, 0.22, 6.9], [-0.0, 2.88, 6.98], [2.1, 3.02, 8.82], [-10.51, 5.98, 8.75], [-0.0, 0.08, 11.12], [0.0, 2.87, 11.15], [2.1, 2.97, 13.14], [-10.51, 5.94, 13.14], [0.0, 0.0, 15.25], [0.0, 2.97, 15.25], [-10.51, 8.92, 17.35], [-10.51, 5.94, 17.35], [0.0, 0.0, 19.45], [0.0, 2.97, 19.45], [2.1, 2.97, 21.55], [-10.51, 5.94, 21.55], [4.15, 5.94, 23.68], [-0.24, 2.93, 23.63], [2.05, 2.94, 25.71], [-10.72, 5.84, 26.29], [4.05, 5.9, 27.94], [-0.03, 2.74, 27.46], [0.0, 6.17, 6.9], [-4.21, 2.88, 6.98], [-2.1, 3.02, 8.82], [2.1, 5.98, 8.75], [-0.0, 6.03, 11.12], [-4.2, 2.87, 11.15], [-2.1, 2.97, 13.14], [2.1, 5.94, 13.14], [0.0, 5.94, 15.25], [-4.2, 2.97, 15.25], [-2.1, 2.97, 17.35], [2.1, 5.94, 17.35], [0.0, 5.94, 19.45], [-4.2, 2.97, 19.45], [-2.1, 2.97, 21.55], [2.1, 5.94, 21.55], [-0.1, 5.92, 23.68], [-4.32, 2.95, 23.59], [-2.12, 3.0, 25.76], [2.21, 5.84, 26.02], [-0.27, 5.22, 28.42], [-3.05, 4.49, 28.79], [-10.81, 7.77, 49.07], [1.84, 5.13, 47.11], [-7.24, 11.14, 48.27], [2.16, 6.52, 47.81], [-10.88, 6.72, 47.96], [-9.56, 10.09, 47.26], [0.42, 4.47, 47.18], [-7.94, 10.03, 47.39], [0.83, 1.18, 46.6], [-7.46, 10.12, 45.83], [-11.46, 7.36, 45.07], [1.87, 5.57, 45.16], [1.63, 2.95, 44.78], [-1.71, 1.16, 44.63], [-10.29, 6.45, 44.44], [-0.17, 0.99, 44.21], [1.08, 4.34, 44.22], [-8.11, 9.67, 43.38], [1.37, 4.48, 42.64], [-7.91, 9.84, 41.78], [1.18, 2.08, 41.63], [-7.43, 11.35, 41.46], [1.7, 3.58, 41.35], [-1.18, 0.91, 41.23], [-9.31, 9.51, 41.06], [0.4, 0.87, 40.91], [0.97, 4.2, 40.05], [0.64, 0.99, 39.31], [1.16, 4.37, 38.46], [-7.96, 10.48, 38.31], [1.64, 5.88, 38.14], [-11.64, 6.04, 38.02], [2.29, 3.37, 37.9], [-0.24, 4.04, 37.74], [-8.74, 9.26, 37.59], [0.24, 0.71, 36.73], [-8.5, 9.39, 35.99], [0.46, 0.91, 35.15], [1.15, 5.04, 34.96], [0.96, 2.42, 34.92], [1.67, 6.54, 34.67], [-11.04, 5.84, 34.59], [-0.94, 0.61, 34.4], [0.38, 3.78, 34.29], [-8.88, 9.23, 33.4], [0.62, 3.79, 32.72], [-8.7, 9.38, 31.8], [0.44, 1.66, 31.17], [-8.2, 10.91, 31.45], [0.92, 3.24, 31.23], [2.23, 6.44, 31.09], [-10.08, 9.11, 31.05], [-0.39, 0.37, 30.82], [0.18, 4.16, 30.21], [-1.01, 5.79, 49.07], [-5.17, 3.15, 47.11], [-1.64, 3.21, 48.27], [-4.84, 4.54, 47.81], [-1.07, 4.74, 47.96], [-3.95, 2.17, 47.26], [-2.38, 8.43, 47.18], [-2.34, 2.11, 47.39], [-1.97, 5.14, 46.6], [-1.86, 2.2, 45.83], [-1.65, 5.37, 45.07], [-5.14, 3.59, 45.16], [-1.17, 6.91, 44.78], [-4.51, 5.13, 44.63], [-0.48, 4.47, 44.44], [-2.97, 4.95, 44.21], [-1.72, 8.3, 44.22], [-2.5, 1.74, 43.38], [-1.43, 8.45, 42.64], [-2.31, 1.92, 41.78], [-1.62, 6.04, 41.63], [-1.83, 3.43, 41.46], [-1.1, 7.54, 41.35], [-3.98, 4.87, 41.23], [0.49, 7.53, 41.06], [-2.4, 4.83, 40.91], [-1.83, 8.16, 40.05], [-2.17, 4.96, 39.31], [-1.64, 8.34, 38.46], [-2.35, 2.55, 38.31], [-5.36, 3.9, 38.14], [-1.83, 4.05, 38.02], [-0.51, 7.33, 37.9], [-3.04, 8.0, 37.74], [1.07, 7.28, 37.59], [-2.57, 4.67, 36.73], [-2.9, 1.47, 35.99], [-2.36, 4.84, 35.13], [-5.85, 2.99, 35.07], [-1.88, 6.35, 34.82], [-5.36, 4.5, 34.72], [-1.21, 3.83, 34.62], [-3.77, 4.51, 34.42], [-2.43, 7.76, 34.28], [0.98, 7.16, 33.35], [-2.16, 7.95, 32.71], [-3.11, 1.47, 31.76], [-2.4, 5.59, 31.62], [-2.63, 2.98, 31.47], [-1.92, 7.13, 31.33], [-4.78, 4.43, 31.28], [-0.3, 7.08, 31.05], [-3.21, 4.39, 30.9], [-2.65, 7.79, 30.09], [-8.01, 3.81, 49.07], [-7.97, 7.11, 47.11], [-4.44, 7.18, 48.27], [-7.64, 8.5, 47.81], [-3.87, 8.7, 47.96], [-6.75, 6.13, 47.26], [-9.39, 6.45, 47.18], [-5.14, 6.07, 47.39], [-4.77, 9.1, 46.6], [-4.66, 6.16, 45.83], [-4.45, 9.34, 45.07], [-7.94, 7.55, 45.16], [-8.18, 4.93, 44.78], [-7.31, 9.09, 44.63], [-3.28, 8.43, 44.44], [-5.77, 8.92, 44.21], [-8.73, 6.32, 44.22], [-5.3, 5.71, 43.38], [-8.44, 6.47, 42.64], [-5.11, 5.88, 41.78], [-4.42, 10.0, 41.63], [-4.63, 7.39, 41.46], [-8.1, 5.56, 41.35], [-6.78, 8.84, 41.23], [-6.51, 5.55, 41.06], [-5.2, 8.79, 40.91], [-8.84, 6.18, 40.05], [-4.97, 8.92, 39.31], [-8.64, 6.35, 38.46], [-5.15, 6.51, 38.31], [-8.16, 7.86, 38.14], [-4.63, 8.02, 38.02], [-7.52, 5.35, 37.9], [-10.05, 6.02, 37.74], [-5.93, 5.3, 37.59], [-5.37, 8.63, 36.73], [-5.7, 5.43, 35.99], [-5.16, 8.83, 35.13], [-8.68, 7.02, 34.91], [-8.88, 4.4, 34.83], [-8.16, 8.53, 34.67], [-4.02, 7.82, 34.6], [-6.56, 8.52, 34.41], [-9.46, 5.79, 34.22], [-6.16, 5.06, 33.44], [-9.29, 5.9, 32.63], [-5.94, 5.39, 31.87], [-5.16, 9.51, 31.48], [-5.43, 6.93, 31.76], [-8.95, 5.13, 31.24], [-7.56, 8.38, 31.28], [-7.31, 5.18, 31.07], [-5.97, 8.22, 30.96], [-9.65, 5.78, 29.97]], "largest_force_eV_per_A": 0.076}, "notes_on_the_results": {"warnings": ["Spin–orbit coupling may close or invert PbS's gap, so its edges may be out by a few tenths of an eV.", "The slab of SiO₂ carries a field. The values are less sure for that.", "Alone, the slab of SiO₂ has states deep in its gap, as a face that isn't fully reconstructed does. Its bare levels, the dipole and the work may therefore be far from a real surface's, and so may the line-up where the crystals hardly bond.", "The joined cell has rearranged, moving an atom of S in PbS by 2.3 Å, and another search could end elsewhere.", "Alone, the slab of SiO₂ has rearranged, moving an atom of O by 1.9 Å. Its bare levels are that slab's, and the work is measured against it.", "The joined cell is the search's own, and wasn't started again from the lower bare film, so it may not be the lowest. A lower one would have a higher work, and could have another line-up and dipole.", "The comparison with measurements had each search's own bare slabs and joined cell, so it doesn't test a work that is found this way.", "The comparison with measurements had no search of the whole zone, and took every spin–orbit shift from r²SCAN, so it doesn't test how the edges of PbS are found here."], "why_null": "Values of work_of_separation_J_per_m2, valence_offset_eV, conduction_offset_eV, interface_dipole_eV and alignment that aren't known to be sound are left out."}, "run_times": ["structure search with the learned potential PET-MAD and D3 (250 atoms): 867 s on 16 vCPUs (AMD EPYC).", "r²SCAN+rVV10 potentials and edges of a bulk crystal in our DFT code, 2 runs (2 to 9 atoms): 5 to 8 s each on 16 vCPUs (AMD EPYC).", "HSE06 band edges of a bulk crystal in our DFT code, 2 runs (2 to 9 atoms): 8 to 16 s each on 16 vCPUs (AMD EPYC).", "r²SCAN+rVV10 relaxation of a slab in our DFT code, 4 runs (88 to 250 atoms): 78 to 817 s each on 16 vCPUs (AMD EPYC).", "r²SCAN+rVV10 single point of a slab in our DFT code, 3 runs (88 to 250 atoms): 56 to 394 s each on 16 vCPUs (AMD EPYC).", "r²SCAN+rVV10 relaxation of the film that starts from the table's slab in our DFT code (162 atoms): 96 s on 16 vCPUs (Intel Xeon).", "r²SCAN+rVV10 single point of the film that starts from the table's slab in our DFT code (162 atoms): 130 s on 16 vCPUs (Intel Xeon).", "HSE06 band edges of PbS, at listed points and over the zone, in our DFT code (2 atoms): 9 s on 16 vCPUs (AMD EPYC).", "HSE06 band edges of PbS over the zone, without and with spin–orbit coupling, each started from r²SCAN, in our DFT code (2 atoms): 54 s on 16 vCPUs (Intel Xeon).", "HSE06 band edges of SiO₂, at listed points and over the zone, in our DFT code (9 atoms): 8 s on 16 vCPUs (AMD EPYC)."]}